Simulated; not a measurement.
{"formula": "Fr2SnCl4", "space_group": "I4/mmm", "property": "relaxed structure and formation energy", "method": {"name": "r²SCAN+rVV10", "program": "dft", "known_error": "On compounds with a large volume per atom in our tests, it missed measured formation enthalpies by 0.06 eV per atom and volumes by 1.7% on average."}, "notes": ["A learned potential took the relaxation's first steps, and DFT finished it. No distortion of lower symmetry was looked for, except any that an order of spins or orbitals brings, so the crystal may be unstable against one.", "The values with spin–orbit coupling rest on a further run, with no atom moved. All the others leave it out.", "The hull is built from a list of measured and predicted phases of these elements, in the same method. Most of those were relaxed by a learned potential and then loosely by DFT, which in a few left the potential's cell as it was.", "A label such as Cl1 counts that element's sites, in the structure's order.", "Our list of phases has no other structure of this formula, so none was compared.", "Nearly all the compounds of Fr from which the hull is built are copies of like elements' compounds, so a missing competing phase is likelier than usual.", "Francium has no stable isotope, so this crystal is radioactive.", "The gap of a halide in r²SCAN+rVV10 is typically 25 to 35% too narrow, by our tests.", "With spin–orbit coupling a gap in r²SCAN+rVV10 is usually too narrow, so it needn't be nearer the real one than the gap without."], "structure": {"cell": {"a": 5.507, "c": 17.513}, "sites": [["Fr", "4e", 0, 0, 0.3587], ["Sn", "2a", 0, 0, 0], ["Cl", "4c", 0, 0.5, 0], ["Cl", "4e", 0, 0, 0.1607]], "relaxed_in": "r²SCAN+rVV10", "before_relaxation": {"source": "a guess, made by putting other elements into another crystal's structure, with its cell estimated from like compounds, by learned potentials and a fit to DFT's volumes", "space_group": "I4/mmm", "cell": {"a": 5.61, "c": 17.559}, "sites": [["Fr", "4e", 0, 0, 0.3592], ["Sn", "2a", 0, 0, 0], ["Cl", "4c", 0, 0.5, 0], ["Cl", "4e", 0, 0, 0.1623]]}}, "values": {"formation_energy_eV_per_atom": -1.838, "energy_above_hull_meV_per_atom": 21, "band_gap_eV": 1.61, "gap_is_direct": true, "least_direct_gap_eV": 1.61, "density_g_per_cm3": 4.42, "volume_Å3_per_atom": 37.94, "magnetic_order": "none", "formation_energy_with_spin_orbit_eV_per_atom": -1.832, "band_gap_with_spin_orbit_eV": 1.43, "least_direct_gap_with_spin_orbit_eV": 1.43, "dimensions_of_bonding": 3, "is_polar": false, "nearest_neighbours_Å": {"Sn–Cl": 2.75, "Fr–Cl": 3.47}, "neighbours": {"Fr": "9 Cl (1 at 3.47, 4 at 3.70 and 4 at 3.91 Å)", "Sn": "6 Cl (4 at 2.75 and 2 at 2.81 Å) [SnCl₆ octahedron]", "Cl1": "2 Sn at 2.75 Å (180° apart) and 4 Fr at 3.70 Å", "Cl2": "1 Sn at 2.81 Å and 5 Fr (1 at 3.47 and 4 at 3.91 Å)"}, "lowest_mixture_of_other_formulas": [{"formula": "FrSnCl3", "space_group": "P2_1/c", "share_of_atoms": 0.714, "formation_energy_eV_per_atom": -1.695, "structure_is_by_analogy": true}, {"formula": "FrCl", "space_group": "Pm-3m", "share_of_atoms": 0.286, "formation_energy_eV_per_atom": -2.266, "structure_is_by_analogy": true}], "energy_above_that_mixture_meV_per_atom": 21}, "notes_on_the_results": {"notes": ["Through its 6 Cl, Sn shares corners with 4 Sn (Sn–Cl–Sn 180°). That count leaves out Fr.", "The formation energy is relative to bcc Fr (a calculated form, as the solid has never been made), grey Sn and Cl₂ molecules.", "The relaxed crystal is itself among the listed phases, one built by analogy with a form of Cs₂SnCl₄.", "No moments survive from a start with parallel spins.", "The band gap is direct, at the zone-boundary point k = (0.5, 0.5, 0). Here k is in the reciprocal axes of the conventional cell."]}, "run_times": {"relaxation_and_ground_state": ["The learned potential PET-MAD, first guess at the structure, which DFT may not use (7 atoms): 8 s on 4 vCPUs (Intel Xeon).", "r²SCAN+rVV10 single point, 2 runs (7 atoms, 32 k-points): 18 s and 46 s (spin-polarised) on 4 vCPUs (Intel Xeon).", "r²SCAN+rVV10 relaxation (7 atoms, 32 k-points, 7 steps): 83 s on 4 vCPUs (Intel Xeon).", "r²SCAN+rVV10 relaxation (7 atoms, 147 k-points, 6 steps): 16 s on 16 vCPUs (AMD EPYC).", "r²SCAN+rVV10 single point with band energies, 2 runs (7 atoms, 32 k-points): 18 s (bands at 16 k-points) and 24 s (bands at 51 k-points) on 4 vCPUs (Intel Xeon).", "r²SCAN+rVV10+SOC single point with band energies (7 atoms, 32 k-points, bands at 6 k-points): 81 s on 4 vCPUs (Intel Xeon).", "r²SCAN+rVV10+SOC single point with band energies (7 atoms, 32 k-points, with a search for the band edges over many further k-points): 75 s on 16 vCPUs (Intel Xeon).", "Together these used 43 vCPU-minutes."]}}